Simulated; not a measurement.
{"property": "energy of slip along a plane", "host": "RuTi", "host_structure": "B2", "slip": "slip by 1/2[1 1 -1] on (1 1 2)", "series": ["The slip by 1/2[1 1 -1] on (1 1 2) in B2 crystals", "Slip in B2 RuTi"], "definition": "It's the generalised stacking-fault energy: the excess over the perfect crystal, for each unit of area, as the crystal above a plane slips on that below. Its highest value is the unstable fault energy, and isn't a dislocation's Peierls barrier. On the straight path the atoms and the cell relax only along the normal. No atom relaxes along the vector, and the plane keeps its smallest cell, so a lower route may exist.", "method": "r²SCAN, with plane waves and PAW, in a leaning periodic cell of 36 atoms with no vacuum, and one slip plane in its 23 Å. The learned potential PET-MAD mapped 99 shifts, up to 0.9 Å to either side of the straight path. It found no route over 4% lower, and r²SCAN's top fell by under 2% when it was shaken and freed sideways. The plane waves faded out smoothly about a cutoff of 450 eV, with Gaussian smearing of 0.2 eV, and energies are taken to zero width. It was relaxed on 8×6×1 k-points, and its energy is on 13×11×2. The DFT code's search for lower electronic states ran on each final structure, on the coarser mesh, and included magnetic ones. PBEsol, RPBE and LDA repeated the highest points and the end as single points on r²SCAN's structures, at 360, 360 and 360 eV. The structures were scaled by 0.993 for PBEsol, 1.011 for RPBE and 0.985 for LDA, which brings the pure host to that functional's own volume. There is no spin–orbit coupling, and no vibration or temperature. Neighbours are listed out to 3.24 Å, or to 1.22 times the nearest one's distance if that is more.", "known_errors": "The energy of slip hasn't been checked against measurements. Cells half as long again moved six curves' tops by 0.3% on average. A search on a wider grid, with about four times the points, found no lower unbroken path for any of 20 curves drawn at random.", "geometry_r2SCAN": {"vector_in_the_printed_cells_ang": [0.0, -2.655, 0.0], "its_length_ang": 2.655, "gap_between_the_atomic_planes_ang": 1.252}, "straight_path": {"highest_energy_mJ_per_m2": {"r2SCAN": 1790, "PBEsol": 1708, "RPBE": 1537, "LDA": 1728}, "agreement": "The methods agree on the sign. They span 253, or 15% of their mean size.", "its_share_of_the_vector": 0.48, "steepest_slope_r2SCAN_GPa": 24.15, "curve_r2SCAN": {"share_of_the_vector": [0.1, 0.2, 0.3, 0.4, 0.48, 0.5, 0.6, 0.7, 0.8, 0.9, 1.0], "energy_mJ_per_m2": [256, 849, 1424, 1728, 1790, 1786, 1728, 1691, 1651, 1571, 1519], "restoring_stress_GPa": [17.85, 23.95, 16.5, 6.6, 0.11, -0.93, -1.91, -1.28, -2.84, -3.58, 0.9], "expansion_along_the_normal_ang": [0.05, 0.12, 0.19, 0.23, 0.25, 0.26, 0.26, 0.24, 0.19, 0.14, 0.11], "shortest_distance_across_the_plane_ang": ["Ru–Ti 2.60", "Ru–Ti 2.60", "Ru–Ti 2.63", "Ru–Ti 2.66", "Ti–Ru 2.67", "Ru–Ti 2.68", "Ru–Ti 2.72", "Ru–Ru 2.73", "Ru–Ru 2.72", "Ru–Ru 2.75", "Ru–Ru 2.76"]}, "at_the_highest_point_r2SCAN": {"on_the_coarser_mesh_mJ_per_m2": 1789, "nearest_inequivalent_atoms": [{"element": "Ti", "height_ang": -3.25, "neighbours_ang": "2 Ru at 2.643, 1 Ru at 2.650, 2 Ru at 2.655, 2 Ru at 2.660, 1 Ru at 2.665, 1 Ti at 3.056, 4 Ti at 3.067, 1 Ti at 3.072", "bader_charge_e": 1.43}, {"element": "Ru", "height_ang": -2.02, "neighbours_ang": "1 Ti at 2.632, 2 Ti at 2.643, 2 Ti at 2.655, 2 Ti at 2.662, 1 Ru at 2.823, 1 Ru at 3.053, 2 Ru at 3.065, 2 Ru at 3.075", "bader_charge_e": -1.32}, {"element": "Ti", "height_ang": -2.0, "neighbours_ang": "4 Ru at 2.654, 3 Ru at 2.665, 1 Ti at 2.805, 5 Ti at 3.064", "bader_charge_e": 1.38}, {"element": "Ti", "height_ang": -0.76, "neighbours_ang": "2 Ru at 2.655, 3 Ru at 2.663, 2 Ru at 2.673, 1 Ti at 2.805, 1 Ti at 3.056, 2 Ti at 3.062", "bader_charge_e": 1.36}, {"element": "Ru", "height_ang": -0.75, "neighbours_ang": "3 Ti at 2.652, 2 Ti at 2.655, 2 Ti at 2.673, 1 Ru at 2.823, 2 Ru at 3.075, 1 Ru at 3.080", "bader_charge_e": -1.5}, {"element": "Ti", "height_ang": 3.26, "neighbours_ang": "2 Ru at 2.643, 1 Ru at 2.650, 2 Ru at 2.655, 2 Ru at 2.660, 1 Ru at 2.665, 1 Ti at 3.056, 4 Ti at 3.067, 1 Ti at 3.072", "bader_charge_e": 1.43}], "cell_ang": [[4.336, 0.0, 0.0], [0.0, 5.311, 0.0], [0.0, -1.275, 22.785]], "atoms_ang": ["Ru 2.168 3.540 0.500", "Ti 2.168 0.885 0.500", "Ru 0.000 1.770 1.750", "Ti 0.000 4.426 1.752", "Ru 2.168 0.000 3.001", "Ti 2.168 2.655 3.003", "Ru 0.000 3.540 4.250", "Ti 0.000 0.885 4.254", "Ru 2.168 1.770 5.502", "Ti 2.168 4.426 5.505", "Ru 0.000 0.000 6.754", "Ti 0.000 2.655 6.762", "Ru 2.168 3.540 7.993", "Ti 2.168 0.885 8.015", "Ru 0.000 1.770 9.241", "Ti 0.000 4.426 9.266", "Ru 2.168 0.000 10.513", "Ti 2.168 2.655 10.507", "Ru 0.000 2.266 12.021", "Ti 0.000 -0.389 12.027", "Ru 2.168 0.496 13.293", "Ti 2.168 3.151 13.268", "Ru 0.000 4.036 14.541", "Ti 0.000 1.381 14.519", "Ru 2.168 2.266 15.780", "Ti 2.168 -0.389 15.772", "Ru 0.000 0.496 17.032", "Ti 0.000 3.151 17.029", "Ru 2.168 4.036 18.284", "Ti 2.168 1.381 18.280", "Ru 0.000 2.266 19.533", "Ti 0.000 -0.389 19.531", "Ru 2.168 0.496 20.784", "Ti 2.168 3.151 20.782", "Ru 0.000 4.036 22.034", "Ti 0.000 1.381 22.034"]}}, "energy_at_the_straight_path's_end_mJ_per_m2": {"r2SCAN": 1519, "PBEsol": 1412, "RPBE": 1314, "LDA": 1438}, "perfect_crystal_r2SCAN": {"space_group": "Pm-3m (221)", "unstrained_cell_to_which_the_indices_refer": {"a_ang": 3.066, "b_ang": 3.066, "c_ang": 3.066, "alpha": 90.0, "beta": 90.0, "gamma": 90.0}, "bulk_modulus_at_fixed_shape_and_sites_GPa": 229, "atoms": [{"element": "Ru", "neighbours_ang": "8 Ti at 2.655, 6 Ru at 3.066", "bader_charge_e": -1.44}, {"element": "Ti", "neighbours_ang": "8 Ru at 2.655, 6 Ti at 3.066", "bader_charge_e": 1.44}]}, "run_times": ["r²SCAN relaxation of the perfect crystal, in the DFT code (2 atoms): 17 s on 8 vCPUs (AMD EPYC).", "a search of paths of slip on the learned potential PET-MAD (20 atoms): 31 s on 16 vCPUs (AMD EPYC).", "r²SCAN single points of the perfect crystal, in the DFT code (36 atoms): 788 s on 8 vCPUs (AMD EPYC 9755).", "r²SCAN relaxations and single points along a slip, in the DFT code, 12 runs (36 atoms): 202 to 877 s each on 16 vCPUs (AMD EPYC, AMD EPYC 9755, Intel Xeon, Intel Xeon Platinum 8488C).", "PBEsol search for the perfect crystal's volume, in the DFT code (2 atoms): 9 s on 8 vCPUs (AMD EPYC 9755).", "PBEsol single points on r²SCAN's structures, in the DFT code (36 atoms): 317 s on 16 vCPUs (Intel Xeon).", "RPBE search for the perfect crystal's volume, in the DFT code (2 atoms): 14 s on 8 vCPUs (AMD EPYC 9755).", "RPBE single points on r²SCAN's structures, in the DFT code (36 atoms): 519 s on 16 vCPUs (Intel Xeon).", "LDA search for the perfect crystal's volume, in the DFT code (2 atoms): 10 s on 8 vCPUs (AMD EPYC 9755).", "LDA single points on r²SCAN's structures, in the DFT code (36 atoms): 845 s on 16 vCPUs (Intel Xeon)."]}